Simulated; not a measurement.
{"material": "Fddd TiGe₂(010) on C2/c SnNb₂O₆(001)", "family": "metals on semiconductors and insulators", "design": {"substrate": "SnNb2O6", "film": "TiGe2", "fit": 1}, "method": "One abrupt interface between two stoichiometric slabs in vacuum, at 0 K, with the film strained to the substrate. Indices are on the axes of each space group's standard setting. Each crystal was relaxed beforehand in r²SCAN+rVV10 in VASP. The learned potential PET-MAD ranked its faces and endings, and with D3 chose the arrangement, and but for magnetic metals and some other magnets set the film's thinning and inner displacements and each slab's far face, which DFT holds as they are. r²SCAN+rVV10 in our DFT code (PAW, 480 eV, dipole correction) relaxed up to 6 Å on each side of the interface, and the same atoms of each slab alone, for up to three pairs of endings. The values are those of the pair with the highest work of separation less the cost of its two cuts, which is the potential's less what the bare slabs gain in DFT. Band edges are those of the unstrained bulk crystals in HSE06, plus any spin–orbit shift from r²SCAN in VASP, lined up by the atoms' potentials in each slab's middle, and followed to the interface along any field there.", "check_against_measurements": {"summary": "The barriers were compared with published measurements on 249 pairs, whatever face was measured and with a pair's two barriers related by its measured gap, and were 0.45 eV off for electrons and 0.53 for holes (root mean square), with the largest misses on wide gaps. Their differences between two substrates under one metal beat predicting none, though for electrons only narrowly without the gaps of over 5 eV, but those between two metals on one substrate didn't: they were 0.44 eV off against 0.38, though 70% of those measured at 0.2 eV or more had the right sign. The works were compared with those of 62 pairs, mostly from liquid drops on ceramics or glass and then raised by 28% (the median by which the solid metals' calculated surface energies exceed their liquids' measured surface tensions), and were 0.76 J/m² too high on average, most of all on nitrides, SiC and diamond, and their differences were worse than predicting none (1.04 against 0.54 J/m²). The dipole is unchecked. Where two metals' barriers were calculated to differ by 0.65 eV or more, the measured difference was typically a third of that, so a ranking of metals is the calculation's, and may not hold in real contacts. The 25 electron barriers that were calculated at 0.6 eV or less, with 1.5 eV or more for holes, were 0.5 eV too low on average. About a fifth of the library was added after this comparison: most of its magnets, ordered alloys and semimetals, every crystal of over 24 atoms, and those with Pr, Nd or a noble gas. Eleven electron barriers with those metals, seven of them Cr's, were then 0.77 eV off, or 0.43 without Cr on BN, which was 2.2 eV too low. Three more were stopped unfinished.", "properties": {"electron barrier": {"bar": "missed, with an error in a change of substrate of 0.63 eV, against a bar of 0.40 and 1.31 for predicting no change", "least_change_taken_as_resolved": "0.65 eV"}, "hole barrier": {"bar": "missed, with an error in a change of substrate of 0.80 eV, against a bar of 0.40 and 1.71 for predicting no change", "least_change_taken_as_resolved": "0.8 eV"}}, "failed": {"a barrier's change between two metals on one substrate": "an error of 0.44 eV, against a bar of 0.40 and 0.38 for predicting no change", "work of separation": "an error in a change of 1.04 J/m², against a bar of 0.45 and 0.54 for predicting no change"}}, "known_limit": "Against measurements of liquid metals on crystals with a gap, this method's works of separation did worse than predicting no change. They are those of ideal, clean faces, and can be many times the measured ones, above all on diamond, SiC and nitrides. Our DFT code often warns that a k-mesh, which is shifted off Γ, lacks the crystal's symmetry. For 107 bulk crystals with that warning, the HSE06 gaps were within 0.1 eV of VASP's. Its effect on the slabs is untested.", "warnings": ["Nothing tests how far the two crystals would react in time, or whether this interface could be grown. Other faces, endings or oxygen contents can give very different values."], "substrate": {"formula": "SnNb2O6", "space_group": "C2/c", "lattice_lengths_A": [17.081, 4.876, 5.55], "face": "(001)", "cells_in_the_ending": 1, "outer_planes_before_relaxing": "O₂, NbO at 0.5 Å, Sn at 1.0 Å, NbO at 1.5 Å", "on_the_relaxed_bare_face": "each element's outermost atom lies at a depth of 0.0 Å for O, 0.9 Å for Sn and 1.0 Å for Nb", "hse06_gap_eV": 2.48, "r2scan_rvv10_gap_without_spin_orbit_coupling_eV": 1.91, "spin_orbit_coupling_included": true, "bare_ionisation_energy_eV": 6.87, "bare_electron_affinity_eV": 4.39}, "film": {"formula": "TiGe2", "space_group": "Fddd", "lattice_lengths_A": [5.016, 8.589, 8.74], "face": "(010)", "cells_in_the_ending": 1, "outer_planes_before_relaxing": "Ge, Ti at 0.7 Å, Ge at 1.4 Å, Ge at 2.1 Å", "on_the_relaxed_bare_face": "each element's outermost atom lies at a depth of 0.0 Å for Ge and 0.8 Å for Ti", "note": "The lattice lengths are the unstrained crystal's, and the bare levels the strained film's.", "bare_work_function_eV": 4.66}, "fit": "4 cells of TiGe₂(010) on 2 of SnNb₂O₆(001), with [100] along [010], in 83.3 Å² and 198 atoms; the film is strained by −2.3% and −2.8% in the plane and +1.4% along its normal", "values": {"electron_barrier_eV": 0.37, "hole_barrier_eV": 2.11, "work_of_separation_J_per_m2": 1.05, "shortest_distance_across_A": 1.91, "interface_dipole_eV": -0.1}, "standard_errors": {}, "definitions": {"electron_barrier_eV": "The substrate's conduction edge less the Fermi level.", "hole_barrier_eV": "The Fermi level less the substrate's valence edge.", "work_of_separation_J_per_m2": "The energy to part the interface into two relaxed slabs, with the film still strained.", "shortest_distance_across_A": "The shortest distance between an atom of the substrate and one of the film.", "interface_dipole_eV": "How far joining raises the film's levels against the substrate's, from where a common vacuum level puts them."}, "search": ["the learned potential PET-MAD, with D3's dispersion, relaxed 32 placings, and has a work of separation of 1.27 J/m² for this one", "SnNb₂O₆ ends, before relaxing and in one cell of its face, in O₂, NbO at 0.5 Å, Sn at 1.0 Å, NbO at 1.5 Å", "TiGe₂ ends, before relaxing and in one cell of its face, in Ge, Ti at 0.7 Å, Ge at 1.4 Å, Ge at 2.1 Å"], "other_endings": [], "bonding": "shortest distance across 1.91 Å (Ti–O, the film's atom first); contacts within 1.17 times their covalent radii and 0.7 Å of both atoms' shortest: Ti–O 6.0 per nm² at 1.91–2.07 Å, Ge–Nb 2.4 per nm² at 2.57–2.93 Å", "structure": {"cell_A": [[4.876, 0.0, 0.0], [0.0, 17.081, 0.0], [0.0, 0.0, 46.08]], "symbols": "O O O Nb Sn Nb O O O O O O Nb Sn Nb O O O O O O Nb Sn Nb O O O O O O Nb Sn Nb O O O O O O Nb Sn Nb O O O O O O Nb Sn Nb O O O O O O Nb Sn Nb O O O O O O Nb Sn Nb O O O O O O Nb Sn Nb O O O O O O Nb Sn Nb O O O O O O Nb Sn Nb O O O O O O Nb Sn Nb O O O O O O Nb Sn Nb O O O O O O Nb Sn Nb O O O Ge Ti Ge Ge Ti Ge Ge Ti Ge Ge Ti Ge Ge Ti Ge Ge Ti Ge Ge Ti Ge Ge Ti Ge Ge Ti Ge Ge Ti Ge Ge Ti Ge Ge Ti Ge Ge Ti Ge Ge Ti Ge Ge Ti Ge Ge Ti Ge Ge Ti Ge Ge Ti Ge Ge Ti Ge Ge Ti Ge Ge Ti Ge Ge Ti Ge Ge Ti Ge Ge Ti Ge", "substrate_atoms": 126, "positions_from_the_learned_potential_A": [[4.75, 6.46, 6.88], [0.65, 2.14, 6.81], [2.38, 4.91, 7.25], [1.28, 3.51, 7.84], [4.08, 0.7, 7.74], [3.73, 6.06, 8.2], [4.61, 4.17, 8.66], [2.89, 7.75, 8.64], [2.35, 2.57, 8.99], [0.16, 6.47, 9.74], [4.58, 1.61, 9.73], [2.63, 5.0, 10.16], [3.7, 3.21, 10.4], [1.14, 0.26, 10.66], [1.24, 5.94, 11.13], [0.29, 4.01, 11.34], [2.05, 7.57, 11.57], [2.65, 2.64, 11.78], [4.67, 6.34, 12.52], [0.39, 1.47, 12.65], [2.13, 5.03, 12.97], [1.17, 3.12, 13.11], [3.74, 0.22, 13.53], [3.61, 5.86, 13.94], [4.57, 3.95, 14.09], [2.83, 7.51, 14.4], [2.24, 2.64, 14.54], [0.2, 6.29, 15.29], [4.49, 1.42, 15.43], [2.75, 4.98, 15.74], [3.71, 3.07, 15.89], [1.14, 0.17, 16.3], [1.27, 5.81, 16.71], [0.31, 3.9, 16.86], [2.05, 7.46, 17.18], [2.64, 2.59, 17.31], [4.67, 6.24, 18.07], [0.39, 1.37, 18.2], [2.13, 4.93, 18.52], [1.17, 3.02, 18.66], [3.74, 0.12, 19.08], [3.61, 5.76, 19.49], [4.57, 3.86, 19.64], [2.83, 7.41, 19.95], [2.24, 2.54, 20.09], [0.21, 6.21, 20.88], [4.49, 1.3, 21.05], [2.77, 4.9, 21.33], [3.72, 2.97, 21.4], [1.16, 0.0, 21.78], [1.27, 5.65, 22.26], [0.36, 3.79, 22.39], [2.06, 7.31, 22.85], [2.71, 2.54, 22.91], [4.69, 6.15, 23.68], [0.53, 1.14, 23.88], [2.09, 4.86, 24.15], [1.21, 2.83, 24.21], [3.66, 17.02, 24.41], [3.7, 5.38, 24.98], [4.53, 3.67, 24.97], [3.19, 7.1, 25.82], [1.99, 2.69, 25.89], [2.31, 15.0, 6.88], [3.09, 10.69, 6.81], [4.82, 13.45, 7.25], [3.72, 12.05, 7.84], [1.65, 9.24, 7.74], [1.29, 14.6, 8.2], [2.17, 12.71, 8.66], [0.45, 16.29, 8.64], [4.79, 11.11, 8.99], [2.6, 15.01, 9.74], [2.14, 10.15, 9.73], [0.2, 13.54, 10.16], [1.26, 11.75, 10.4], [3.58, 8.8, 10.66], [3.68, 14.48, 11.13], [2.73, 12.55, 11.34], [4.49, 16.11, 11.57], [0.22, 11.18, 11.78], [2.24, 14.88, 12.52], [2.83, 10.01, 12.65], [4.57, 13.57, 12.97], [3.61, 11.66, 13.11], [1.3, 8.76, 13.53], [1.17, 14.4, 13.94], [2.13, 12.49, 14.09], [0.39, 16.05, 14.4], [4.67, 11.18, 14.54], [2.64, 14.83, 15.29], [2.05, 9.96, 15.43], [0.31, 13.52, 15.74], [1.27, 11.61, 15.89], [3.58, 8.71, 16.3], [3.71, 14.35, 16.71], [2.75, 12.44, 16.86], [4.49, 16.0, 17.18], [0.2, 11.13, 17.31], [2.24, 14.78, 18.07], [2.83, 9.91, 18.2], [4.57, 13.47, 18.52], [3.61, 11.56, 18.66], [1.3, 8.66, 19.08], [1.17, 14.3, 19.49], [2.13, 12.4, 19.64], [0.39, 15.95, 19.95], [4.67, 11.08, 20.09], [2.58, 14.73, 20.94], [2.08, 9.86, 21.04], [0.25, 13.43, 21.32], [1.26, 11.5, 21.36], [3.55, 8.49, 21.83], [3.67, 14.2, 22.3], [2.71, 12.36, 22.47], [4.53, 15.87, 22.74], [0.15, 10.98, 22.76], [2.41, 14.81, 23.93], [2.8, 9.7, 23.88], [4.63, 13.3, 24.05], [3.64, 11.32, 24.1], [1.56, 8.23, 24.87], [1.06, 14.13, 25.06], [2.27, 12.34, 25.15], [0.01, 15.71, 25.61], [4.87, 10.83, 25.43], [1.77, 2.86, 39.27], [2.97, 0.71, 38.5], [4.2, 2.84, 37.96], [0.53, 0.7, 37.32], [1.75, 2.84, 36.41], [2.97, 0.71, 35.72], [4.19, 2.84, 35.06], [0.53, 0.71, 34.31], [1.75, 2.84, 33.58], [2.97, 0.7, 32.87], [4.18, 2.85, 32.1], [0.54, 0.72, 31.4], [1.74, 2.85, 30.69], [2.99, 0.72, 30.06], [4.15, 2.87, 29.09], [0.39, 0.74, 28.61], [1.75, 2.83, 27.77], [2.48, 0.26, 27.35], [1.77, 11.4, 39.27], [2.97, 9.25, 38.5], [4.2, 11.38, 37.96], [0.53, 9.24, 37.32], [1.75, 11.38, 36.41], [2.97, 9.25, 35.72], [4.19, 11.38, 35.06], [0.53, 9.25, 34.31], [1.75, 11.38, 33.58], [2.97, 9.25, 32.87], [4.19, 11.38, 32.16], [0.51, 9.24, 31.38], [1.74, 11.37, 30.75], [2.95, 9.22, 30.07], [4.14, 11.37, 29.25], [0.62, 9.31, 28.4], [1.36, 11.35, 26.52], [2.98, 9.66, 27.43], [4.21, 15.67, 39.27], [0.53, 13.52, 38.5], [1.76, 15.65, 37.96], [2.97, 13.51, 37.32], [4.19, 15.65, 36.41], [0.53, 13.52, 35.72], [1.75, 15.65, 35.06], [2.97, 13.52, 34.31], [4.19, 15.65, 33.58], [0.53, 13.52, 32.87], [1.76, 15.65, 32.12], [2.98, 13.51, 31.4], [4.2, 15.65, 30.73], [0.55, 13.53, 30.04], [1.83, 15.65, 29.22], [2.98, 13.51, 28.42], [4.42, 15.64, 27.6], [0.61, 13.42, 27.49], [4.21, 7.13, 39.27], [0.53, 4.98, 38.5], [1.76, 7.11, 37.96], [2.97, 4.97, 37.32], [4.19, 7.11, 36.41], [0.53, 4.98, 35.72], [1.75, 7.11, 35.06], [2.97, 4.98, 34.31], [4.19, 7.11, 33.58], [0.53, 4.97, 32.87], [1.74, 7.12, 32.1], [2.95, 4.98, 31.39], [4.17, 7.1, 30.66], [0.5, 4.96, 30.02], [1.67, 7.09, 29.08], [2.98, 4.99, 28.48], [3.99, 7.23, 27.66], [0.55, 5.15, 27.29]], "relaxed_positions_A": [[4.75, 6.46, 6.88], [0.65, 2.14, 6.81], [2.38, 4.91, 7.25], [1.28, 3.51, 7.84], [4.08, 0.7, 7.74], [3.73, 6.06, 8.2], [4.61, 4.17, 8.66], [2.89, 7.75, 8.64], [2.35, 2.57, 8.99], [0.16, 6.47, 9.74], [4.58, 1.61, 9.73], [2.63, 5.0, 10.16], [3.7, 3.21, 10.4], [1.14, 0.26, 10.66], [1.24, 5.94, 11.13], [0.29, 4.01, 11.34], [2.05, 7.57, 11.57], [2.65, 2.64, 11.78], [4.67, 6.34, 12.52], [0.39, 1.47, 12.65], [2.13, 5.03, 12.97], [1.17, 3.12, 13.11], [3.74, 0.22, 13.53], [3.61, 5.86, 13.94], [4.57, 3.95, 14.09], [2.83, 7.51, 14.4], [2.24, 2.64, 14.54], [0.2, 6.29, 15.29], [4.49, 1.42, 15.43], [2.75, 4.98, 15.74], [3.71, 3.07, 15.89], [1.14, 0.17, 16.3], [1.27, 5.81, 16.71], [0.31, 3.9, 16.86], [2.05, 7.46, 17.18], [2.64, 2.59, 17.31], [4.67, 6.24, 18.07], [0.39, 1.37, 18.2], [2.13, 4.93, 18.52], [1.17, 3.02, 18.66], [3.74, 0.12, 19.08], [3.61, 5.76, 19.49], [4.57, 3.86, 19.64], [2.83, 7.41, 19.95], [2.24, 2.54, 20.09], [0.23, 6.22, 20.83], [4.49, 1.3, 20.98], [2.77, 4.88, 21.3], [3.72, 2.97, 21.43], [1.14, 0.04, 21.8], [1.28, 5.71, 22.24], [0.35, 3.8, 22.35], [2.1, 7.31, 22.82], [2.69, 2.51, 22.88], [4.7, 6.17, 23.61], [0.44, 1.18, 23.77], [2.08, 4.83, 24.08], [1.17, 2.85, 24.19], [3.57, 16.98, 24.31], [3.67, 5.43, 24.92], [4.54, 3.71, 24.97], [3.2, 7.1, 25.77], [2.02, 2.6, 25.82], [2.31, 15.0, 6.88], [3.09, 10.69, 6.81], [4.82, 13.45, 7.25], [3.72, 12.05, 7.84], [1.65, 9.24, 7.74], [1.29, 14.6, 8.2], [2.17, 12.71, 8.66], [0.45, 16.29, 8.64], [4.79, 11.11, 8.99], [2.6, 15.01, 9.74], [2.14, 10.15, 9.73], [0.2, 13.54, 10.16], [1.26, 11.75, 10.4], [3.58, 8.8, 10.66], [3.68, 14.48, 11.13], [2.73, 12.55, 11.34], [4.49, 16.11, 11.57], [0.22, 11.18, 11.78], [2.24, 14.88, 12.52], [2.83, 10.01, 12.65], [4.57, 13.57, 12.97], [3.61, 11.66, 13.11], [1.3, 8.76, 13.53], [1.17, 14.4, 13.94], [2.13, 12.49, 14.09], [0.39, 16.05, 14.4], [4.67, 11.18, 14.54], [2.64, 14.83, 15.29], [2.05, 9.96, 15.43], [0.31, 13.52, 15.74], [1.27, 11.61, 15.89], [3.58, 8.71, 16.3], [3.71, 14.35, 16.71], [2.75, 12.44, 16.86], [4.49, 16.0, 17.18], [0.2, 11.13, 17.31], [2.24, 14.78, 18.07], [2.83, 9.91, 18.2], [4.57, 13.47, 18.52], [3.61, 11.56, 18.66], [1.3, 8.66, 19.08], [1.17, 14.3, 19.49], [2.13, 12.4, 19.64], [0.39, 15.95, 19.95], [4.67, 11.08, 20.09], [2.58, 14.72, 20.92], [2.06, 9.87, 21.0], [0.25, 13.41, 21.3], [1.26, 11.5, 21.44], [3.58, 8.61, 21.89], [3.65, 14.17, 22.3], [2.7, 12.36, 22.49], [4.53, 15.85, 22.68], [0.16, 10.97, 22.81], [2.43, 14.82, 23.9], [2.88, 9.72, 23.81], [4.67, 13.29, 24.04], [3.74, 11.34, 24.31], [1.56, 8.42, 24.89], [1.11, 14.08, 25.08], [2.35, 12.4, 25.22], [-0.03, 15.73, 25.48], [5.07, 10.91, 25.51], [1.74, 2.92, 39.18], [2.94, 0.77, 38.41], [4.17, 2.9, 37.86], [0.5, 0.77, 37.23], [1.72, 2.9, 36.32], [2.94, 0.77, 35.63], [4.16, 2.91, 34.97], [0.5, 0.77, 34.22], [1.72, 2.9, 33.49], [2.93, 0.77, 32.77], [4.17, 2.9, 31.96], [0.51, 0.77, 31.3], [1.73, 2.91, 30.6], [2.95, 0.78, 29.87], [4.15, 2.95, 28.98], [0.38, 0.83, 28.5], [1.77, 2.89, 27.69], [2.23, 0.04, 27.15], [1.74, 11.46, 39.18], [2.94, 9.31, 38.41], [4.17, 11.44, 37.86], [0.5, 9.31, 37.23], [1.72, 11.44, 36.32], [2.94, 9.31, 35.63], [4.16, 11.45, 34.97], [0.5, 9.31, 34.22], [1.72, 11.44, 33.49], [2.93, 9.31, 32.77], [4.17, 11.44, 31.99], [0.48, 9.3, 31.28], [1.73, 11.44, 30.66], [2.91, 9.29, 29.94], [4.16, 11.41, 28.99], [0.64, 9.29, 28.26], [1.54, 11.43, 26.85], [3.14, 9.6, 27.25], [4.18, 15.73, 39.18], [0.5, 13.58, 38.41], [1.73, 15.71, 37.86], [2.94, 13.58, 37.23], [4.16, 15.71, 36.32], [0.5, 13.58, 35.63], [1.72, 15.72, 34.97], [2.94, 13.58, 34.22], [4.16, 15.71, 33.49], [0.5, 13.58, 32.77], [1.72, 15.71, 31.99], [2.95, 13.57, 31.32], [4.16, 15.72, 30.64], [0.51, 13.58, 30.0], [1.78, 15.65, 29.18], [2.89, 13.56, 28.29], [4.4, 15.72, 27.4], [0.42, 13.48, 27.48], [4.18, 7.19, 39.18], [0.5, 5.04, 38.41], [1.73, 7.17, 37.86], [2.94, 5.04, 37.23], [4.16, 7.17, 36.32], [0.5, 5.04, 35.63], [1.72, 7.18, 34.97], [2.94, 5.04, 34.22], [4.16, 7.17, 33.49], [0.5, 5.04, 32.77], [1.71, 7.18, 31.95], [2.93, 5.04, 31.33], [4.14, 7.18, 30.56], [0.49, 5.04, 29.96], [1.7, 7.15, 29.01], [2.97, 5.04, 28.39], [4.03, 7.2, 27.59], [0.59, 5.14, 27.21]], "largest_force_eV_per_A": 0.075}, "run_times": ["structure search with the learned potential PET-MAD and D3 (198 atoms): 560 s on 16 vCPUs (AMD EPYC).", "r²SCAN+rVV10 potentials and edges of a bulk crystal in our DFT code (18 atoms): 25 s on 16 vCPUs (Intel Xeon).", "HSE06 band edges of a bulk crystal in our DFT code (18 atoms): 12 s on 60 vCPUs (AMD EPYC).", "r²SCAN+rVV10 relaxation of a slab in our DFT code, 4 runs (72 to 198 atoms): 217 to 3,776 s each on 16 vCPUs (Intel Xeon).", "r²SCAN+rVV10 single point of a slab in our DFT code (198 atoms): 276 s on 60 vCPUs (AMD EPYC).", "r²SCAN+rVV10 single point of a slab in our DFT code, 2 runs (72 to 126 atoms): 114 to 355 s each on 16 vCPUs (Intel Xeon)."]}